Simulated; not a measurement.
{"property": "segregation of a dopant, solute or vacancy to a planar fault", "host": "InAs", "host_structure": "zinc-blende", "fault": "intrinsic stacking fault on (1 1 1)", "guest": "Ca on a site of In, at a charge of −1", "series": ["Guests on sites of In at the intrinsic stacking fault on (1 1 1) in zinc-blende InAs"], "definition": "A segregation energy is that of the cell with the guest at a site, less that with it at the reference, 13.7 Å from the fault's middle. A negative one means that the fault binds the guest. The cell has a uniform background of opposite charge, and no free carriers. The record is for this charge alone, which needn't be the stable one. The fault is polar: in r²SCAN an electron's potential energy steps by +0.029 eV across it, as the height rises towards the cation face. So a negative guest lies 0.029 eV higher anywhere above the fault, until free carriers screen the step. Its energies are shifted to count from the crystal on the other side, with the repeated cell's own field taken out. Every method takes r²SCAN's step, so they agree more than they otherwise would. ", "method": "r²SCAN in VASP 6.6.1, with plane waves and PAW, in a fixed periodic cell of 192 sites, in which the faults lie 28 Å apart and the guest 15.0 Å from its images. The learned potential PET-MAD, which knows no charge, relaxed 20 starts, with the guest or its neighbours pushed off each site. r²SCAN relaxed every atom, from each ideal site, shaken and without symmetry. It took the PAW files As, In and Ca_sv, and our own optimiser moved the atoms. Any Bader charges are critic2's, on VASP's grid, and any moments are within the PAW spheres. The plane waves had a cutoff of 350 eV, with Gaussian smearing of 0.01 eV, and energies are taken to zero width. The k-mesh was 2×2×1, shifted off Γ. Each final structure was run with and without spin, unless it had closed shells and a gap of over 0.4 eV, and the lower state kept. HSE06 and PBEsol repeated the main sites as single points on r²SCAN's structures, at 350 and 350 eV. The structures were scaled by 0.999 for PBEsol, which brings the pure host to that functional's own volume. HSE06 began from r²SCAN's spin, at the one k-point (¼, ¼, ¼) and with a coarser grid for the orbitals, and its energies add r²SCAN's change from those to its own mesh and grid. There is no spin–orbit coupling, and no vibration or temperature. Neighbours are listed out to 3.24 Å, or to 1.22 times the nearest one's distance if that is more. The clean fault's and the perfect crystal's values are from smaller cells, with their own meshes and cutoffs. VASP's warning BRMIX is harmless where it comes from starting a charged cell with neutral atoms' densities.", "known_errors": "No segregation energy has been checked against a measurement. Wider or longer cells moved ten guests' energies by 0.003 eV (3%) on average, and at most by 0.019. A search with about three times the starts, and harder shakes, changed one of 32 cases drawn at random by over 0.01 eV: an interstitial H, by 0.08. None of those guests had a lone pair. Any checks and tests that are quoted were made in another program, our DFT code, on like cells. On 33 cases in semiconductors, the two programs' segregation energies differed on average by 0.005 eV (2%) in r²SCAN and 0.004 (2%) in HSE06, and at most by 0.04 of 1.5 eV.", "segregation_energy_on_the_site_nearest_the_fault's_middle_eV": {"r2SCAN": -0.072, "HSE06": -0.066, "PBEsol": -0.073}, "agreement": "The methods agree on the sign. They span 0.007, or 10% of their mean size.", "sites": [{"height_ang": 0.44, "segregation_energy_eV": {"r2SCAN": -0.072, "HSE06": -0.066, "PBEsol": -0.073}, "r2SCAN": {"without_the_guest": {"stacking": "hexagonal", "neighbours_ang": "3 As at 2.656, 1 As at 2.662"}, "neighbours_ang": "3 As at 2.802, 1 As at 2.815", "move_off_the_site_ang": 0.04, "bader_charge_e": 1.4, "gap_on_a_mesh_that_misses_the_band_edges_eV": 1.17}}, {"height_ang": -3.11, "segregation_energy_eV": {"r2SCAN": -0.045, "HSE06": -0.043, "PBEsol": -0.049}, "r2SCAN": {"without_the_guest": {"stacking": "hexagonal", "neighbours_ang": "3 As at 2.656, 1 As at 2.663"}, "neighbours_ang": "4 As at 2.800", "move_off_the_site_ang": 0.02, "bader_charge_e": 1.4, "gap_on_a_mesh_that_misses_the_band_edges_eV": 1.2}}, {"height_ang": 3.99, "segregation_energy_eV": {"r2SCAN": -0.016}, "r2SCAN": {"without_the_guest": {"stacking": "cubic", "neighbours_ang": "4 As at 2.654"}, "neighbours_ang": "3 As at 2.800, 1 As at 2.818", "move_off_the_site_ang": 0.06, "bader_charge_e": 1.4, "gap_on_a_mesh_that_misses_the_band_edges_eV": 1.17}}, {"height_ang": 11.07, "segregation_energy_eV": {"r2SCAN": 0.028}, "r2SCAN": {"without_the_guest": {"stacking": "cubic", "neighbours_ang": "4 As at 2.654"}, "neighbours_ang": "4 As at 2.798", "move_off_the_site_ang": 0.02, "bader_charge_e": 1.4, "gap_on_a_mesh_that_misses_the_band_edges_eV": 1.23}}, {"height_ang": -13.73, "role": "the reference", "stands_at_eV": 0.0, "r2SCAN": {"without_the_guest": {"stacking": "cubic", "neighbours_ang": "4 As at 2.654"}, "neighbours_ang": "4 As at 2.799", "move_off_the_site_ang": 0.01, "bader_charge_e": 1.4, "gap_on_a_mesh_that_misses_the_band_edges_eV": 1.26}}], "clean_fault_r2SCAN": {"energy_mJ_per_m2": 27.8, "expansion_along_the_normal_ang": 0.015, "volume_for_each_site_ang3": 28.82}, "perfect_crystal_r2SCAN": {"space_group": "F-43m (216)", "unstrained_cell_to_which_the_indices_refer": {"a_ang": 6.131, "b_ang": 6.131, "c_ang": 6.131, "alpha": 90.0, "beta": 90.0, "gamma": 90.0}, "bulk_modulus_at_fixed_shape_and_sites_GPa": 59, "unstrained_gap_on_its_own_denser_mesh_eV": 0.04}, "structures_r2SCAN": {"about": "The atoms are those nearest the guest, in Å from it, with z along the fault's normal.", "cell_ang": [[13.006, -7.509, 0.0], [0.0, 15.018, 0.0], [0.0, 0.0, 28.333]], "at_a_height_of_0.44_ang": ["Ca 0.000 0.000 0.000", "As -0.004 2.654 -0.898", "As 2.297 -1.331 -0.899", "As -2.300 -1.327 -0.897", "As -0.004 -0.002 2.815", "As -0.002 -0.001 -4.337", "In -0.002 2.556 -3.512", "In 2.212 -1.279 -3.512", "In -2.216 -1.279 -3.511", "In 2.148 3.806 0.020", "In 4.369 -0.042 0.020", "In 2.218 -3.770 0.021", "In -2.156 3.806 0.021", "In -2.224 -3.767 0.021", "In -4.375 -0.042 0.021", "In 2.149 -1.244 3.628", "In -0.003 2.484 3.628", "In -2.156 -1.245 3.629"], "at_the_reference": ["Ca 0.000 0.000 0.000", "As 2.277 1.317 -0.952", "As -0.004 -2.631 -0.951", "As -2.280 1.315 -0.949", "As -0.004 0.000 2.801", "In 2.157 -1.246 3.578", "In -0.003 2.495 3.577", "In 4.361 0.037 -0.041", "In -2.163 -1.246 3.577", "In 2.147 -3.797 -0.041", "In 2.211 3.763 -0.041", "In -2.154 -3.797 -0.041", "In -2.217 3.761 -0.041", "In -4.366 0.037 -0.041", "In 2.212 1.280 -3.562", "In -0.003 -2.557 -3.561", "In -2.218 1.279 -3.560"]}, "run_times": ["r²SCAN relaxation of the perfect crystal, in VASP (2 atoms): 139 s on 16 vCPUs (AMD EPYC).", "r²SCAN relaxation of a fault, with single points of it and of the perfect crystal, in VASP, 2 runs (16 to 28 atoms): 176 to 426 s each on 32 vCPUs (AMD EPYC).", "a search of a guest's sites and forms on the learned potential PET-MAD (192 atoms): 85 s on 16 vCPUs (AMD EPYC).", "r²SCAN runs of the wide cell without a guest, in VASP, 2 runs (192 atoms): 687 to 2,440 s each on 32 vCPUs (AMD EPYC).", "r²SCAN relaxation and single point of a guest at one site, in VASP, 5 runs (192 atoms): 1,691 to 2,213 s each on 32 vCPUs (AMD EPYC).", "HSE06 single points on r²SCAN's structures, in VASP, 3 runs (192 atoms): 3,038 to 4,065 s each on 32 vCPUs (AMD EPYC).", "PBEsol search for the perfect crystal's volume, in VASP (2 atoms): 15 s on 16 vCPUs (AMD EPYC).", "PBEsol single points on r²SCAN's structures, in VASP, 3 runs (192 atoms): 331 to 426 s each on 32 vCPUs (AMD EPYC)."]}